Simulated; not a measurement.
{"formula": "CaRh3Ge6", "space_group": "Cmcm", "property": "orbital make-up of the electronic states", "method": {"name": "r²SCAN, with Löwdin's projections of the states", "program": "our DFT code", "known_error": "In our tests on 61 crystals, our DFT code and VASP agreed within 0.05 eV on a centre and 1 point on a share nine times in ten, but another choice of orbitals often changes a share by 10 to 60% of itself, and typically moves a centre by 0.1 eV, or by 0.3 for an early metal's d and 0.7 for a metal's p."}, "notes": ["Our DFT code projects the states on free atoms' orbitals, made orthogonal by Löwdin's method, and our own script averages over energy, so counts and shares are approximate.", "A shell's centre is the mean energy of the middle 80% of its filled states, over all its element's atoms, and its marks are the means around their 10% and 90% points. Its count includes its share of the bonds, so a formally empty shell has one too.", "Energies are from the Fermi level, and states are counted down to −12 eV, or −17 for Ge 4s and Ge 4p. A shell may have gaps between its marks, so its centre is a mean and needn't be a level. Weight in a distant band can pull a mark far out, and the centre too.", "Densities of states are of both spins, and are converged to about 5%, except beside narrow peaks and in dips. Those at the Fermi level are averaged over about 0.1 eV, so beside a steep edge they take in its tail.", "The rest of the states lies in shells that aren't named, such as most elements' outer s, or in no orbital, as between the atoms. Most metals' empty p shells aren't projected on, so their neighbours' counts and shares take in part of that weight.", "The empty d shell of Ca is projected on for the shares, and not for the counts.", "The d shell of Ca is wide enough to take in part of the neighbours' states, so its weight at the Fermi level can be too high."], "values": {"filled_shells": {"Rh 4d": {"electrons_per_atom": 8.4, "centre_eV": -3.36, "lower_mark_eV": -5.9, "upper_mark_eV": -1.4}, "Ge 4s": {"electrons_per_atom": 1.5, "centre_eV": -8.78, "lower_mark_eV": -11.1, "upper_mark_eV": -3.5}, "Ge 4p": {"electrons_per_atom": 2.7, "centre_eV": -3.57, "lower_mark_eV": -7.7, "upper_mark_eV": -0.9}}, "states_at_the_fermi_level_per_eV_per_atom": 0.32, "mean_states_per_eV_per_atom_in_ranges_from_the_fermi_level": {"−1.5 to 0 eV": 0.4, "−0.3 to 0 eV": 0.26, "0 to 0.3 eV": 0.34, "0 to 1.5 eV": 0.37}, "shares_at_the_fermi_level_percent": {"Ge 4p": 53, "Rh 4d": 27, "Ge 4s": 11, "Ca 3d": 5, "the rest": 4}, "states_at_the_fermi_level_per_eV_per_atom_of_its_element": {"Ca 3d": 0.16, "Rh 4d": 0.29, "Ge 4s": 0.058, "Ge 4p": 0.28}}, "structure": {"cell": {"a": 7.279, "b": 24.661, "c": 4.049}, "sites": [["Ca", "4c", 0, 0.0864, 0.25], ["Rh", "4c", 0, 0.5386, 0.25], ["Rh", "8g", 0.2021, 0.7093, 0.25], ["Ge", "4c", 0, 0.2519, 0.25], ["Ge", "4c", 0, 0.6325, 0.25], ["Ge", "8g", 0.184, 0.8352, 0.25], ["Ge", "8g", 0.207, 0.4513, 0.25]], "relaxed_in": "r²SCAN", "starting_structure": "a guess, made by putting other elements into a known structure and scaling its cell"}, "ground_state": {"method": "r²SCAN", "program": "our DFT code", "energy_above_hull_meV_per_atom": 113, "magnetic_order": "none"}, "notes_on_the_results": {"notes": ["Within 1.5 eV of the Fermi level the density of states, per eV and atom and averaged over about 0.1 eV, is highest (0.63) at −0.90 eV. Within 1.5 eV of the Fermi level it is lowest (0.21) at +0.40 eV."]}, "run_times": {"this_property": ["Our DFT code, r²SCAN single point with density of states, 2 runs (20 atoms, 225 k-points, 1,600-point k-mesh for the density of states): 2.3 to 3.1 min each on 16 vCPUs (Intel Xeon).", "Of these, the runs added for the analysis of the shells (methods run: r²SCAN) used 50 vCPU-minutes.", "Of these, the runs added for the analysis of the Fermi level (methods run: r²SCAN) used 36 vCPU-minutes.", "A calculation may also rest on runs that weren't added for it."]}}